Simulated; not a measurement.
{"material": "P6/mmm LaGa₂(10-12) on I4/mmm BaO₂(001)", "family": "metals on semiconductors and insulators", "design": {"substrate": "BaO2", "film": "LaGa2", "fit": 1}, "method": "One abrupt interface between two stoichiometric slabs in vacuum, at 0 K, with the film strained to the substrate. Indices are on the axes of each space group's standard setting. Each crystal was relaxed beforehand in r²SCAN+rVV10 in VASP. The learned potential PET-MAD ranked its faces and endings, and with D3 chose the arrangement, and but for magnetic metals and some other magnets set the film's thinning and inner displacements and each slab's far face, which DFT holds as they are. r²SCAN+rVV10 in our DFT code (PAW, 480 eV, dipole correction) relaxed up to 6 Å on each side of the interface, and the same atoms of each slab alone, for up to three pairs of endings. The values are those of the pair with the highest work of separation less the cost of its two cuts, which is the potential's less what the bare slabs gain in DFT. Band edges are those of the unstrained bulk crystals in HSE06, plus any spin–orbit shift from r²SCAN in VASP, lined up by the atoms' potentials in each slab's middle, and followed to the interface along any field there.", "check_against_measurements": {"summary": "The barriers were compared with published measurements on 249 pairs, whatever face was measured and with a pair's two barriers related by its measured gap, and were 0.45 eV off for electrons and 0.53 for holes (root mean square), with the largest misses on wide gaps. Their differences between two substrates under one metal beat predicting none, though for electrons only narrowly without the gaps of over 5 eV, but those between two metals on one substrate didn't: they were 0.44 eV off against 0.38, though 70% of those measured at 0.2 eV or more had the right sign. The works were compared with those of 62 pairs, mostly from liquid drops on ceramics or glass and then raised by 28% (the median by which the solid metals' calculated surface energies exceed their liquids' measured surface tensions), and were 0.76 J/m² too high on average, most of all on nitrides, SiC and diamond, and their differences were worse than predicting none (1.04 against 0.54 J/m²). The dipole is unchecked. Where two metals' barriers were calculated to differ by 0.65 eV or more, the measured difference was typically a third of that, so a ranking of metals is the calculation's, and may not hold in real contacts. The 25 electron barriers that were calculated at 0.6 eV or less, with 1.5 eV or more for holes, were 0.5 eV too low on average. About a fifth of the library was added after this comparison: most of its magnets, ordered alloys and semimetals, every crystal of over 24 atoms, and those with Pr, Nd or a noble gas. Eleven electron barriers with those metals, seven of them Cr's, were then 0.77 eV off, or 0.43 without Cr on BN, which was 2.2 eV too low. Three more were stopped unfinished.", "properties": {"electron barrier": {"bar": "missed, with an error in a change of substrate of 0.63 eV, against a bar of 0.40 and 1.31 for predicting no change", "least_change_taken_as_resolved": "0.65 eV"}, "hole barrier": {"bar": "missed, with an error in a change of substrate of 0.80 eV, against a bar of 0.40 and 1.71 for predicting no change", "least_change_taken_as_resolved": "0.8 eV"}}, "failed": {"a barrier's change between two metals on one substrate": "an error of 0.44 eV, against a bar of 0.40 and 0.38 for predicting no change", "work of separation": "an error in a change of 1.04 J/m², against a bar of 0.45 and 0.54 for predicting no change"}}, "known_limit": "Against measurements of liquid metals on crystals with a gap, this method's works of separation did worse than predicting no change. They are those of ideal, clean faces, and can be many times the measured ones, above all on diamond, SiC and nitrides. Our DFT code often warns that a k-mesh, which is shifted off Γ, lacks the crystal's symmetry. For 107 bulk crystals with that warning, the HSE06 gaps were within 0.1 eV of VASP's. Its effect on the slabs is untested.", "warnings": ["Nothing tests how far the two crystals would react in time, or whether this interface could be grown. Other faces, endings or oxygen contents can give very different values."], "caution": "Some of these results are doubtful; see the notes after them.", "substrate": {"formula": "BaO2", "space_group": "I4/mmm", "lattice_lengths_A": [3.79, 3.79, 6.813], "face": "(001)", "cells_in_the_ending": 1, "outer_planes_before_relaxing": "O, Ba at 0.7 Å, O at 1.5 Å", "on_the_relaxed_bare_face": "each element's outermost atom lies at a depth of 0.0 Å for O and 0.8 Å for Ba", "hse06_gap_eV": 3.86, "r2scan_rvv10_gap_without_spin_orbit_coupling_eV": 2.68, "spin_orbit_coupling_included": true, "bare_ionisation_energy_eV": 5.54, "bare_electron_affinity_eV": 1.68}, "film": {"formula": "LaGa2", "space_group": "P6/mmm", "lattice_lengths_A": [4.283, 4.283, 4.457], "face": "(10-12)", "cells_in_the_ending": 1, "outer_planes_before_relaxing": "La, Ga at 0.6 Å, Ga at 1.3 Å, La at 1.9 Å", "on_the_relaxed_bare_face": "each element's outermost atom lies at a depth of 0.0 Å for La and 0.6 Å for Ga", "note": "The lattice lengths are the unstrained crystal's, and the bare levels the strained film's.", "bare_work_function_eV": 2.67}, "fit": "2 cells of LaGa₂(10-12) on 5 of BaO₂(001), with [10-1-1] along [120], in 71.8 Å² and 132 atoms; the film is strained by −1.1% and −2.1% in the plane and +1.4% along its normal", "values": {"electron_barrier_eV": 0.66, "hole_barrier_eV": 3.19, "work_of_separation_J_per_m2": 3.73, "shortest_distance_across_A": 1.92, "interface_dipole_eV": 0.32}, "standard_errors": {}, "definitions": {"electron_barrier_eV": "The substrate's conduction edge less the Fermi level.", "hole_barrier_eV": "The Fermi level less the substrate's valence edge.", "work_of_separation_J_per_m2": "The energy to part the interface into two relaxed slabs, with the film still strained.", "shortest_distance_across_A": "The shortest distance between an atom of the substrate and one of the film.", "interface_dipole_eV": "How far joining raises the film's levels against the substrate's, from where a common vacuum level puts them."}, "search": ["the learned potential PET-MAD, with D3's dispersion, relaxed 32 placings of 2 pairs of endings, and has a work of separation of 3.86 J/m² for this one", "BaO₂ ends, before relaxing and in one cell of its face, in O, Ba at 0.7 Å, O at 1.5 Å", "LaGa₂ ends, before relaxing and in one cell of its face, in La, Ga at 0.6 Å, Ga at 1.3 Å, La at 1.9 Å"], "other_endings": ["in the same DFT with LaGa₂ ending in Ga, Ga at 0.6 Å, La at 1.3 Å, Ga at 1.9 Å, which ranks 0.87 J/m² behind: electron barrier 1.76 eV, hole barrier 2.10 eV, dipole +0.75 eV and work of separation 2.86 J/m², with a bare work function of 4.19 eV for LaGa₂ and Ga–O nearest across (its joined cell's furthest atom, of O, moved 2.85 Å; less sure, for a rearranged joined cell and the start of a reaction or of mixing)"], "bonding": "shortest distance across 1.92 Å (Ga–O, the film's atom first); contacts within 1.17 times their covalent radii and 0.7 Å of both atoms' shortest: Ga–O 1.4 per nm² at 1.92 Å, La–O 13.9 per nm² at 2.24–2.52 Å, Ga–Ba 2.8 per nm² at 3.66–3.67 Å", "structure": {"cell_A": [[3.79, 7.581, 0.0], [-7.581, 3.79, 0.0], [0.0, 0.0, 46.08]], "symbols": "O Ba O O Ba O O Ba O O Ba O O Ba O O Ba O O Ba O O Ba O O Ba O O Ba O O Ba O O Ba O O Ba O O Ba O O Ba O O Ba O O Ba O O Ba O O Ba O O Ba O O Ba O O Ba O O Ba O O Ba O O Ba O O Ba O O Ba O O Ba O O Ba O O Ba O Ga Ga La Ga Ga La Ga Ga La Ga Ga La Ga Ga La Ga Ga La Ga Ga La Ga Ga La Ga Ga La Ga Ga La Ga Ga La Ga Ga La Ga Ga La Ga Ga La", "substrate_atoms": 90, "positions_from_the_learned_potential_A": [[-0.0, 7.57, 6.63], [-1.9, 5.67, 7.38], [-3.8, 3.78, 8.12], [-1.9, 5.69, 10.02], [-3.79, 3.78, 10.76], [-1.9, 5.69, 11.5], [-0.0, 7.58, 13.42], [-1.9, 5.69, 14.16], [-3.79, 3.79, 14.91], [-1.9, 5.69, 16.82], [-3.79, 3.79, 17.57], [-1.9, 5.69, 18.31], [-0.0, 7.58, 20.23], [-1.9, 5.68, 20.82], [-3.76, 3.84, 21.73], [-1.97, 5.82, 24.9], [-3.86, 3.75, 24.42], [-0.3, 4.58, 27.12], [-3.79, 3.78, 6.63], [-1.9, 9.46, 7.38], [-3.8, 7.57, 8.12], [-1.9, 9.48, 10.02], [-3.79, 7.57, 10.76], [-1.9, 9.48, 11.5], [-3.79, 3.79, 13.42], [-1.9, 9.48, 14.16], [-3.79, 7.58, 14.91], [-1.9, 9.48, 16.82], [-3.79, 7.58, 17.57], [-1.9, 9.48, 18.31], [-3.79, 3.79, 20.23], [-1.87, 9.47, 20.93], [-3.79, 7.58, 21.71], [-1.9, 9.41, 23.63], [-3.87, 7.52, 24.22], [-1.87, 9.32, 25.13], [-3.79, 7.57, 6.63], [-5.69, 5.67, 7.38], [3.78, 7.57, 8.12], [-5.69, 5.69, 10.02], [3.79, 7.57, 10.76], [-5.69, 5.69, 11.5], [-3.79, 7.58, 13.42], [-5.69, 5.69, 14.16], [-7.58, 3.79, 14.91], [-5.69, 5.69, 16.82], [0.0, 0.0, 17.57], [-5.69, 5.69, 18.31], [-3.79, 7.58, 20.23], [-5.71, 5.67, 20.92], [3.75, 7.51, 21.72], [-5.7, 5.63, 23.55], [-7.47, 3.79, 24.35], [-5.75, 5.7, 25.04], [-3.79, 11.36, 6.63], [1.89, 5.67, 7.38], [-0.01, 3.78, 8.12], [1.89, 5.69, 10.02], [-0.0, 3.78, 10.76], [1.9, 5.69, 11.5], [3.79, 7.58, 13.42], [1.9, 5.69, 14.16], [0.0, 3.79, 14.91], [1.9, 5.69, 16.82], [0.0, 3.79, 17.57], [1.9, 5.69, 18.31], [3.79, 7.58, 20.23], [1.9, 5.68, 20.81], [0.01, 3.89, 21.73], [2.03, 5.64, 24.86], [-0.16, 3.7, 24.45], [-4.19, 7.15, 27.14], [-0.0, 3.78, 6.63], [-1.9, 1.88, 7.38], [-0.01, 7.57, 8.12], [-1.9, 1.9, 10.02], [-0.0, 7.57, 10.76], [-1.9, 1.9, 11.5], [-0.0, 3.79, 13.42], [-1.9, 1.9, 14.16], [0.0, 7.58, 14.91], [-1.9, 1.9, 16.82], [0.0, 7.58, 17.57], [-1.9, 1.9, 18.31], [-0.0, 3.79, 20.23], [-1.88, 1.91, 21.05], [0.01, 7.5, 21.72], [-1.88, 1.97, 23.87], [0.21, 7.72, 24.24], [0.45, 7.35, 26.85], [0.03, 6.01, 39.45], [-1.35, 7.99, 38.89], [1.07, 3.34, 38.69], [-0.33, 0.54, 37.86], [-1.75, 2.46, 37.23], [0.69, 7.32, 36.63], [-0.72, 4.51, 36.34], [-2.2, 6.29, 35.46], [0.21, 1.62, 34.76], [2.54, 6.29, 34.19], [1.11, 8.17, 33.54], [-0.32, 5.31, 32.9], [-1.71, 2.56, 32.34], [-3.22, 4.29, 31.35], [3.0, 7.25, 31.02], [1.63, 4.44, 30.49], [0.24, 6.44, 30.09], [-1.08, 3.49, 28.88], [1.07, 8.28, 28.42], [-3.95, 2.88, 28.21], [-1.75, 6.61, 26.99], [-3.76, 7.91, 39.45], [2.44, 6.09, 38.89], [-2.72, 5.24, 38.69], [-4.12, 2.44, 37.86], [-5.54, 4.35, 37.23], [-3.1, 9.22, 36.63], [-4.51, 6.4, 36.34], [1.59, 4.39, 35.46], [-3.58, 3.51, 34.76], [-1.25, 8.19, 34.19], [-2.68, 10.07, 33.54], [-4.11, 7.2, 32.9], [-5.48, 4.43, 32.36], [0.64, 2.44, 31.52], [-0.78, 9.11, 31.01], [-2.19, 6.28, 30.38], [-3.53, 8.33, 30.0], [-4.98, 5.7, 28.64], [-2.58, 10.2, 28.59], [-0.21, 0.71, 28.08], [1.92, 5.41, 27.08]], "relaxed_positions_A": [[-0.0, 7.57, 6.63], [-1.9, 5.67, 7.38], [-3.8, 3.78, 8.12], [-1.9, 5.69, 10.02], [-3.79, 3.78, 10.76], [-1.9, 5.69, 11.5], [0.0, 7.58, 13.42], [-1.9, 5.69, 14.16], [-3.79, 3.79, 14.91], [-1.9, 5.69, 16.82], [-3.79, 3.79, 17.57], [-1.9, 5.69, 18.31], [0.0, 7.58, 20.23], [-1.91, 5.68, 20.89], [-3.77, 3.85, 21.72], [-1.95, 5.8, 24.82], [-3.86, 3.73, 24.5], [-0.3, 4.61, 27.12], [-3.79, 3.78, 6.63], [-1.9, 9.46, 7.38], [-3.8, 7.57, 8.12], [-1.9, 9.48, 10.02], [-3.79, 7.57, 10.76], [-1.9, 9.48, 11.5], [-3.79, 3.79, 13.42], [-1.9, 9.48, 14.16], [-3.79, 7.58, 14.91], [-1.9, 9.48, 16.82], [-3.79, 7.58, 17.57], [-1.9, 9.48, 18.31], [-3.79, 3.79, 20.23], [-1.87, 9.48, 21.0], [-3.79, 7.57, 21.7], [-1.9, 9.39, 23.61], [-3.89, 7.5, 24.26], [-1.88, 9.3, 25.1], [-3.79, 7.57, 6.63], [-5.69, 5.67, 7.38], [3.78, 7.57, 8.12], [-5.69, 5.69, 10.02], [3.79, 7.57, 10.76], [-5.69, 5.69, 11.5], [-3.79, 7.58, 13.42], [-5.69, 5.69, 14.16], [-7.58, 3.79, 14.91], [-5.69, 5.69, 16.82], [0.0, 0.0, 17.57], [-5.69, 5.69, 18.31], [-3.79, 7.58, 20.23], [-5.72, 5.67, 20.98], [3.74, 7.5, 21.72], [-5.7, 5.59, 23.53], [-7.49, 3.79, 24.4], [-5.75, 5.68, 25.01], [-3.79, 11.36, 6.63], [1.89, 5.67, 7.38], [-0.01, 3.78, 8.12], [1.89, 5.69, 10.02], [-0.0, 3.78, 10.76], [1.9, 5.69, 11.5], [3.79, 7.58, 13.42], [1.9, 5.69, 14.16], [0.0, 3.79, 14.91], [1.9, 5.69, 16.82], [0.0, 3.79, 17.57], [1.9, 5.69, 18.31], [3.79, 7.58, 20.23], [1.91, 5.68, 20.87], [0.02, 3.9, 21.72], [1.98, 5.63, 24.78], [-0.17, 3.7, 24.53], [-4.21, 7.16, 27.06], [-0.0, 3.78, 6.63], [-1.9, 1.88, 7.38], [-0.01, 7.57, 8.12], [-1.9, 1.9, 10.02], [-0.0, 7.57, 10.76], [-1.9, 1.9, 11.5], [0.0, 3.79, 13.42], [-1.9, 1.9, 14.16], [0.0, 7.58, 14.91], [-1.9, 1.9, 16.82], [0.0, 7.58, 17.57], [-1.9, 1.9, 18.31], [0.0, 3.79, 20.23], [-1.88, 1.92, 21.14], [0.01, 7.49, 21.7], [-1.9, 1.95, 23.79], [0.19, 7.68, 24.25], [0.45, 7.36, 26.81], [0.09, 6.12, 39.5], [-1.3, 8.09, 38.93], [1.12, 3.45, 38.74], [-0.28, 0.65, 37.9], [-1.69, 2.56, 37.27], [0.74, 7.43, 36.67], [-0.67, 4.61, 36.38], [-2.15, 6.39, 35.5], [0.26, 1.72, 34.81], [2.6, 6.4, 34.23], [1.16, 8.28, 33.58], [-0.27, 5.41, 32.94], [-1.67, 2.6, 32.32], [-3.17, 4.39, 31.48], [3.01, 7.31, 30.96], [1.63, 4.47, 30.43], [0.23, 6.44, 30.05], [-1.1, 3.49, 28.89], [1.07, 8.3, 28.36], [-3.96, 2.91, 28.07], [-1.76, 6.62, 26.97], [-3.7, 8.01, 39.5], [2.49, 6.2, 38.93], [-2.67, 5.34, 38.74], [-4.07, 2.54, 37.9], [-5.48, 4.46, 37.27], [-3.05, 9.32, 36.67], [-4.46, 6.51, 36.38], [1.64, 4.5, 35.5], [-3.53, 3.62, 34.81], [-1.19, 8.29, 34.23], [-2.63, 10.17, 33.58], [-4.06, 7.31, 32.94], [-5.46, 4.5, 32.37], [0.67, 2.51, 31.54], [-0.76, 9.17, 30.97], [-2.2, 6.28, 30.32], [-3.52, 8.38, 29.99], [-4.99, 5.71, 28.62], [-2.58, 10.2, 28.5], [-0.2, 0.71, 27.98], [1.91, 5.41, 27.08]], "largest_force_eV_per_A": 0.056}, "notes_on_the_results": {"warnings": ["The joined cell has rearranged, moving an atom of O in BaO₂ by 3.4 Å, and another search could end elsewhere.", "The crystals have begun to react or mix, and the values include that. These atoms have lost at least half of their shortest bonds to their own crystal, and are bonded to the other: 4 O of BaO₂ (from O to La) and 1 O of BaO₂ (from O to Ga)."]}, "run_times": ["structure search with the learned potential PET-MAD and D3 (132 atoms): 426 s on 16 vCPUs (AMD EPYC).", "r²SCAN+rVV10 potentials and edges of a bulk crystal in our DFT code (3 atoms): 4 s on 16 vCPUs (Intel Xeon).", "HSE06 band edges of a bulk crystal in our DFT code (3 atoms): 8 s on 16 vCPUs (AMD EPYC).", "r²SCAN+rVV10 relaxation of a slab in our DFT code, 5 runs (42 to 132 atoms): 34 to 372 s each on 16 vCPUs (AMD EPYC).", "r²SCAN+rVV10 single point of a slab in our DFT code, 5 runs (42 to 132 atoms): 28 to 469 s each on 16 vCPUs (AMD EPYC)."]}